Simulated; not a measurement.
{"material": "P-4m2 InGaSb₂(100) [zincblende (110)] on F-43m GaAs(110)", "family": "junctions of semiconductors and insulators", "design": {"substrate": "GaAs", "film": "InGaSb2", "fit": 1}, "method": "One abrupt interface between two stoichiometric slabs in vacuum, at 0 K, with the film strained to the substrate. Indices are on the axes of each space group's standard setting. Each crystal was relaxed beforehand in r²SCAN+rVV10 in VASP. The learned potential PET-MAD ranked its faces and endings, and with D3 chose the arrangement, and but for magnetic metals and some other magnets set the film's thinning and inner displacements and each slab's far face, which DFT holds as they are. r²SCAN+rVV10 in our DFT code (PAW, 480 eV, dipole correction) relaxed up to 6 Å on each side of the interface, and the same atoms of each slab alone, for up to three pairs of endings. The values are those of the pair with the highest work of separation less the cost of its two cuts, which is the potential's less what the bare slabs gain in DFT. Band edges are those of the unstrained bulk crystals in HSE06, plus any spin–orbit shift from r²SCAN in VASP, lined up by the atoms' potentials in each slab's middle, and followed to the interface along any field there.", "check_against_measurements": {"summary": "The valence offsets were compared with published measurements on 103 pairs, whatever face was measured, and the conduction offsets on 40, many of them derived from measured gaps. They were 0.91 and 0.93 eV off (root mean square). Half of the valence offsets were within 0.38 eV, but 19 missed by over 1 eV, and the worst by 3.9 eV. Sorted afterwards, those with a face that is said to be made neutral by a partly filled plane, or with a warning of a field, did no better than predicting no change, and those with a gap of over 6 eV were about 1.2 eV off. The work and the dipole are unchecked. About a fifth of the library was added after this comparison: most of its magnets, ordered alloys and semimetals, every crystal of over 24 atoms, and those with Pr, Nd or a noble gas.", "properties": {"valence offset": {"bar": "missed, with a mean error in a change of 0.92 eV, against a bar of 0.35 and 1.76 for predicting no change", "least_change_taken_as_resolved": "0.95 eV"}, "conduction offset": {"bar": "missed, with a mean error in a change of 0.70 eV, against a bar of 0.35 and 1.42 for predicting no change", "least_change_taken_as_resolved": "0.95 eV"}}}, "known_limit": "Our DFT code often warns that a k-mesh, which is shifted off Γ, lacks the crystal's symmetry. For 107 bulk crystals with that warning, the HSE06 gaps were within 0.1 eV of VASP's. Its effect on the slabs is untested.", "warnings": ["Under this face, InGaSb₂'s ordered cell has planes with unlike shares of In and Ga, where a random alloy's are alike. So its bare levels and the values belong to this ordering and ending, and needn't be the alloy's.", "InGaSb₂ is a small ordered cell, which stands for a crystal whose mixed atoms are usually disordered. Its gap and band edges may differ from a random one's by a few tenths of an eV.", "Nothing tests how far the two crystals would react in time, or whether this interface could be grown. Other faces, endings or oxygen contents can give very different values."], "caution": "Some of these results are doubtful; see the notes after them.", "substrate": {"formula": "GaAs", "space_group": "F-43m", "lattice_lengths_A": [5.65, 5.65, 5.65], "face": "(110)", "cells_in_the_ending": 1, "outer_planes_before_relaxing": "GaAs, GaAs at 2.0 Å", "on_the_relaxed_bare_face": "each element's outermost atom lies at a depth of 0.0 Å for As and 0.7 Å for Ga", "hse06_gap_eV": 1.31, "r2scan_rvv10_gap_without_spin_orbit_coupling_eV": 1.02, "spin_orbit_coupling_included": true, "bare_ionisation_energy_eV": 5.17, "bare_electron_affinity_eV": 3.86}, "film": {"formula": "InGaSb2", "space_group": "P-4m2", "lattice_lengths_A": [4.445, 4.445, 6.388], "face": "(100)", "cells_in_the_ending": 1, "outer_planes_before_relaxing": "GaSb, InSb at 2.2 Å", "on_the_relaxed_bare_face": "each element's outermost atom lies at a depth of 0.0 Å for Sb, 0.8 Å for Ga and 2.3 Å for In", "note": "The lattice lengths are the unstrained crystal's, and the bare levels the strained film's.", "hse06_gap_eV": 0.11, "r2scan_rvv10_gap_without_spin_orbit_coupling_eV": 0.06, "spin_orbit_coupling_included": true, "bare_ionisation_energy_eV": 4.65, "bare_electron_affinity_eV": 4.54}, "fit": "3 cells of InGaSb₂(100) on 4 of GaAs(110), with [011] along [1-10], in 90.3 Å² and 156 atoms; the film is strained by +3.8% and +2.1% in the plane and −1.6% along its normal", "values": {"valence_offset_eV": 0.1, "conduction_offset_eV": -1.09, "work_of_separation_J_per_m2": 0.7, "shortest_distance_across_A": 2.39, "interface_dipole_eV": -0.41, "alignment": "between types I and II, as the two valence edges are nearly level"}, "standard_errors": {}, "definitions": {"valence_offset_eV": "The film's valence edge less the substrate's.", "conduction_offset_eV": "The film's conduction edge less the substrate's.", "work_of_separation_J_per_m2": "The energy to part the interface into two relaxed slabs, with the film still strained.", "shortest_distance_across_A": "The shortest distance between an atom of the substrate and one of the film.", "interface_dipole_eV": "How far joining raises the film's levels against the substrate's, from where a common vacuum level puts them."}, "search": ["the learned potential PET-MAD, with D3's dispersion, relaxed 32 placings of 2 pairs of endings, and has a work of separation of 0.68 J/m² for this one", "GaAs ends, before relaxing and in one cell of its face, in GaAs, GaAs at 2.0 Å", "InGaSb₂ ends, before relaxing and in one cell of its face, in GaSb, InSb at 2.2 Å", "InGaSb₂'s indices are on its ordered cell's axes, and its (100) is the (110) face of its parent zincblende"], "other_endings": ["in the same DFT with InGaSb₂ ending in InSb, GaSb at 2.2 Å, which ranks 0.04 J/m² behind: valence offset +0.40 eV, conduction offset −0.79 eV, dipole −0.23 eV and work of separation 0.66 J/m², with a bare ionisation energy of 4.54 eV for InGaSb₂ and In–Ga nearest across (its joined cell's furthest atom, of Ga, moved 0.75 Å)"], "bonding": "shortest distance across 2.39 Å (Ga–As, the film's atom first); contacts within 1.17 times their covalent radii and 0.7 Å of both atoms' shortest: Ga–As 2.2 per nm² at 2.39–2.47 Å, Ga–Ga 1.1 per nm² at 2.47 Å, Sb–As 1.1 per nm² at 2.64 Å, Sb–Ga 3.3 per nm² at 2.65–2.87 Å", "structure": {"cell_A": [[7.99, 0.0, 0.0], [0.0, 11.299, 0.0], [0.0, 0.0, 57.6]], "symbols": "Ga As Ga As Ga As Ga As Ga As Ga As Ga As Ga As Ga As Ga As Ga As Ga As Ga As Ga As Ga As Ga As Ga As Ga As Ga As Ga As Ga As Ga As Ga As Ga As Ga As Ga As Ga As Ga As Ga As Ga As Ga As Ga As Ga As Ga As Ga As Ga As Ga As Ga As Ga As Ga As Ga As Ga As Ga As Ga As Ga As Ga As Ga As Ga As In Sb Ga Sb In Sb Ga Sb In Sb Ga Sb In Sb Ga Sb In Sb Ga Sb In Sb Ga Sb In Sb Ga Sb In Sb Ga Sb In Sb Ga Sb In Sb Ga Sb In Sb Ga Sb In Sb Ga Sb In Sb Ga Sb In Sb Ga Sb In Sb Ga Sb", "substrate_atoms": 96, "positions_from_the_learned_potential_A": [[1.99, 2.42, 7.4], [7.98, 1.23, 6.73], [7.99, 0.01, 8.88], [1.99, 4.25, 8.98], [2.0, 2.81, 10.98], [7.99, 1.39, 10.95], [0.0, 0.0, 12.96], [2.0, 4.24, 12.96], [2.0, 2.82, 14.96], [0.0, 1.41, 14.96], [0.0, 0.0, 16.96], [2.0, 4.24, 16.96], [2.0, 2.82, 18.96], [0.0, 1.41, 18.96], [0.0, 0.0, 20.95], [2.0, 4.24, 20.95], [2.0, 2.82, 22.95], [0.0, 1.41, 22.95], [7.94, 11.27, 24.92], [2.01, 4.26, 24.89], [2.01, 2.77, 26.78], [7.96, 1.48, 26.82], [0.04, 0.27, 28.89], [1.95, 3.67, 28.96], [1.99, 8.07, 7.4], [7.98, 6.88, 6.73], [7.99, 5.66, 8.88], [1.99, 9.9, 8.98], [2.0, 8.46, 10.98], [7.99, 7.04, 10.95], [0.0, 5.65, 12.96], [2.0, 9.89, 12.96], [2.0, 8.47, 14.96], [0.0, 7.06, 14.96], [0.0, 5.65, 16.96], [2.0, 9.89, 16.96], [2.0, 8.47, 18.96], [0.0, 7.06, 18.96], [0.0, 5.65, 20.95], [2.0, 9.89, 20.95], [2.0, 8.47, 22.95], [0.0, 7.06, 22.95], [0.01, 5.66, 24.95], [1.99, 9.92, 24.95], [1.97, 8.58, 26.99], [0.08, 7.03, 26.99], [0.29, 5.49, 28.9], [2.0, 10.06, 29.0], [5.99, 2.42, 7.4], [3.99, 1.23, 6.73], [3.99, 0.01, 8.88], [5.99, 4.25, 8.98], [5.99, 2.81, 10.98], [3.99, 1.39, 10.95], [3.99, 0.0, 12.96], [5.99, 4.24, 12.96], [5.99, 2.82, 14.96], [3.99, 1.41, 14.96], [3.99, 0.0, 16.96], [5.99, 4.24, 16.96], [5.99, 2.82, 18.96], [3.99, 1.41, 18.96], [3.99, 0.0, 20.95], [5.99, 4.24, 20.95], [5.99, 2.82, 22.95], [3.99, 1.41, 22.95], [4.04, 11.27, 24.93], [5.98, 4.28, 24.96], [5.98, 2.89, 26.99], [4.04, 1.41, 26.89], [4.08, 0.04, 28.91], [5.99, 4.5, 28.96], [5.99, 8.07, 7.4], [3.99, 6.88, 6.73], [3.99, 5.66, 8.88], [5.99, 9.9, 8.98], [5.99, 8.46, 10.98], [3.99, 7.04, 10.95], [3.99, 5.65, 12.96], [5.99, 9.89, 12.96], [5.99, 8.47, 14.96], [3.99, 7.06, 14.96], [3.99, 5.65, 16.96], [5.99, 9.89, 16.96], [5.99, 8.47, 18.96], [3.99, 7.06, 18.96], [3.99, 5.65, 20.95], [5.99, 9.89, 20.95], [5.99, 8.47, 22.95], [3.99, 7.06, 22.95], [3.98, 5.69, 24.97], [5.99, 9.79, 25.0], [6.0, 8.31, 27.02], [3.89, 7.07, 27.02], [3.64, 5.42, 28.83], [6.12, 9.94, 28.83], [7.96, 4.39, 50.12], [5.47, 5.46, 50.87], [4.38, 4.67, 48.56], [1.85, 5.72, 48.52], [0.34, 4.65, 46.34], [5.62, 5.56, 46.34], [4.35, 4.66, 44.15], [1.81, 5.69, 44.15], [0.34, 4.65, 41.97], [5.62, 5.56, 41.96], [4.35, 4.66, 39.77], [1.81, 5.69, 39.78], [0.34, 4.65, 37.59], [5.62, 5.56, 37.59], [4.38, 4.62, 35.42], [1.86, 5.68, 35.41], [0.6, 4.83, 33.04], [5.74, 5.38, 33.21], [5.24, 3.84, 31.11], [1.84, 6.3, 30.88], [2.63, 0.62, 50.12], [0.15, 1.69, 50.87], [7.04, 0.91, 48.56], [4.52, 1.95, 48.52], [3.01, 0.89, 46.34], [0.3, 1.79, 46.34], [7.01, 0.89, 44.15], [4.47, 1.92, 44.15], [3.01, 0.89, 41.97], [0.3, 1.79, 41.96], [7.01, 0.89, 39.77], [4.47, 1.92, 39.78], [3.01, 0.89, 37.59], [0.3, 1.79, 37.59], [7.06, 0.9, 35.38], [4.53, 1.92, 35.46], [2.99, 0.86, 33.4], [0.39, 1.94, 33.25], [7.23, 0.89, 31.14], [4.57, 1.37, 31.15], [5.3, 8.16, 50.12], [2.81, 9.22, 50.87], [1.71, 8.44, 48.56], [7.18, 9.48, 48.52], [5.67, 8.42, 46.34], [2.96, 9.32, 46.34], [1.69, 8.42, 44.15], [7.14, 9.45, 44.15], [5.67, 8.42, 41.97], [2.96, 9.32, 41.96], [1.69, 8.42, 39.77], [7.14, 9.45, 39.78], [5.67, 8.42, 37.59], [2.96, 9.32, 37.59], [1.6, 8.39, 35.47], [7.06, 9.41, 35.31], [5.38, 8.22, 33.25], [2.8, 9.37, 33.32], [1.46, 8.84, 31.08], [6.9, 9.51, 31.32]], "relaxed_positions_A": [[1.99, 2.42, 7.4], [7.98, 1.23, 6.73], [7.99, 0.01, 8.88], [1.99, 4.25, 8.98], [2.0, 2.81, 10.98], [7.99, 1.39, 10.95], [0.0, 0.0, 12.96], [2.0, 4.24, 12.96], [2.0, 2.82, 14.96], [0.0, 1.41, 14.96], [0.0, 0.0, 16.96], [2.0, 4.24, 16.96], [2.0, 2.82, 18.96], [0.0, 1.41, 18.96], [0.0, 0.0, 20.95], [2.0, 4.24, 20.95], [2.0, 2.82, 22.95], [0.0, 1.41, 22.95], [7.93, 11.25, 24.92], [2.01, 4.26, 24.9], [2.02, 2.74, 26.78], [7.96, 1.47, 26.81], [0.03, 0.29, 28.9], [1.94, 3.63, 28.95], [1.99, 8.07, 7.4], [7.98, 6.88, 6.73], [7.99, 5.66, 8.88], [1.99, 9.9, 8.98], [2.0, 8.46, 10.98], [7.99, 7.04, 10.95], [0.0, 5.65, 12.96], [2.0, 9.89, 12.96], [2.0, 8.47, 14.96], [0.0, 7.06, 14.96], [0.0, 5.65, 16.96], [2.0, 9.89, 16.96], [2.0, 8.47, 18.96], [0.0, 7.06, 18.96], [0.0, 5.65, 20.95], [2.0, 9.89, 20.95], [2.0, 8.47, 22.95], [0.0, 7.06, 22.95], [0.02, 5.66, 24.95], [1.99, 9.91, 24.95], [1.97, 8.58, 27.0], [0.09, 7.02, 26.99], [0.31, 5.47, 28.89], [1.99, 10.06, 29.01], [5.99, 2.42, 7.4], [3.99, 1.23, 6.73], [3.99, 0.01, 8.88], [5.99, 4.25, 8.98], [5.99, 2.81, 10.98], [3.99, 1.39, 10.95], [3.99, 0.0, 12.96], [5.99, 4.24, 12.96], [5.99, 2.82, 14.96], [3.99, 1.41, 14.96], [3.99, 0.0, 16.96], [5.99, 4.24, 16.96], [5.99, 2.82, 18.96], [3.99, 1.41, 18.96], [3.99, 0.0, 20.95], [5.99, 4.24, 20.95], [5.99, 2.82, 22.95], [3.99, 1.41, 22.95], [4.05, 11.25, 24.92], [5.98, 4.28, 24.97], [5.97, 2.89, 26.99], [4.05, 1.38, 26.88], [4.07, 0.04, 28.91], [5.99, 4.51, 28.95], [5.99, 8.07, 7.4], [3.99, 6.88, 6.73], [3.99, 5.66, 8.88], [5.99, 9.9, 8.98], [5.99, 8.46, 10.98], [3.99, 7.04, 10.95], [3.99, 5.65, 12.96], [5.99, 9.89, 12.96], [5.99, 8.47, 14.96], [3.99, 7.06, 14.96], [3.99, 5.65, 16.96], [5.99, 9.89, 16.96], [5.99, 8.47, 18.96], [3.99, 7.06, 18.96], [3.99, 5.65, 20.95], [5.99, 9.89, 20.95], [5.99, 8.47, 22.95], [3.99, 7.06, 22.95], [3.98, 5.68, 24.97], [5.99, 9.77, 25.0], [6.01, 8.3, 27.02], [3.89, 7.06, 27.03], [3.6, 5.4, 28.83], [6.12, 9.95, 28.83], [7.98, 4.4, 50.14], [5.49, 5.47, 50.88], [4.4, 4.69, 48.58], [1.87, 5.73, 48.54], [0.37, 4.66, 46.35], [5.65, 5.57, 46.35], [4.37, 4.67, 44.16], [1.83, 5.7, 44.17], [0.37, 4.66, 41.98], [5.65, 5.57, 41.98], [4.37, 4.67, 39.79], [1.83, 5.7, 39.79], [0.37, 4.66, 37.6], [5.65, 5.57, 37.6], [4.4, 4.63, 35.43], [1.87, 5.7, 35.42], [0.59, 4.85, 33.06], [5.73, 5.42, 33.22], [5.18, 3.9, 31.1], [1.83, 6.32, 30.9], [2.66, 0.64, 50.14], [0.17, 1.7, 50.88], [7.06, 0.92, 48.58], [4.54, 1.96, 48.54], [3.03, 0.9, 46.35], [0.32, 1.8, 46.35], [7.03, 0.9, 44.16], [4.5, 1.93, 44.17], [3.03, 0.9, 41.98], [0.32, 1.8, 41.98], [7.03, 0.9, 39.79], [4.5, 1.93, 39.79], [3.03, 0.9, 37.6], [0.32, 1.8, 37.6], [7.07, 0.92, 35.38], [4.54, 1.94, 35.47], [3.01, 0.9, 33.4], [0.4, 1.96, 33.26], [7.22, 0.91, 31.15], [4.56, 1.42, 31.14], [5.32, 8.17, 50.14], [2.83, 9.23, 50.88], [1.74, 8.45, 48.58], [7.2, 9.49, 48.54], [5.69, 8.43, 46.35], [2.98, 9.33, 46.35], [1.71, 8.43, 44.16], [7.16, 9.46, 44.17], [5.69, 8.43, 41.98], [2.98, 9.33, 41.98], [1.71, 8.43, 39.79], [7.16, 9.46, 39.79], [5.69, 8.43, 37.6], [2.98, 9.33, 37.6], [1.61, 8.41, 35.48], [7.06, 9.43, 35.32], [5.38, 8.25, 33.26], [2.8, 9.41, 33.35], [1.46, 8.86, 31.11], [6.89, 9.53, 31.32]], "largest_force_eV_per_A": 0.053}, "notes_on_the_results": {"warnings": ["r²SCAN inverts InGaSb₂'s bands, at least with spin–orbit coupling, so its shifts are those of its p and s levels at Γ, which were told apart once beforehand. Its edges are less sure for that."]}, "run_times": ["structure search with the learned potential PET-MAD and D3 (156 atoms): 182 s on 16 vCPUs (Intel Xeon).", "r²SCAN+rVV10 potentials and edges of a bulk crystal in our DFT code, 2 runs (2 to 4 atoms): 4 to 9 s each on 16 vCPUs (AMD EPYC, Intel Xeon).", "HSE06 band edges of a bulk crystal in our DFT code, 2 runs (2 to 4 atoms): 6 to 11 s each on 16 vCPUs (AMD EPYC, Intel Xeon).", "r²SCAN+rVV10 relaxation of a slab in our DFT code, 5 runs (60 to 156 atoms): 64 to 372 s each on 16 vCPUs (AMD EPYC).", "r²SCAN+rVV10 single point of a slab in our DFT code, 5 runs (60 to 156 atoms): 42 to 275 s each on 16 vCPUs (AMD EPYC, Intel Xeon)."]}